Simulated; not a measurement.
{"formula": "Cs2NaVS4", "space_group": "P2_1/m", "property": "effective masses", "method": {"name": "r²SCAN+rVV10 without spin–orbit coupling or phonons, as the bare bands' conductivity masses, averaged over each edge's carriers at 300 K", "program": "The DFT code and BoltzTraP2 26.3.1"}, "notes": ["A carrier's mass is the harmonic mean over directions.", "The distance to the next band is the least at one k-point, among the states within 0.1 eV of the edge.", "Coordinates of k are in the reciprocal axes of the conventional cell.", "The remaining notes are on the crystal's structure and ground state.", "The gap in r²SCAN+rVV10 is typically 20 to 30% too narrow, by our tests."], "caution": "Some of these results are doubtful; see the notes after them.", "values": {"electron_mass_mₑ": 3.5, "electron_masses_by_direction_mₑ": {"along b": 2.8, "at 24° from the normal to the bc plane": 2.9, "at 11° from [10−1]": 7.0}, "electron_density_of_states_mass_mₑ": 5.4, "effective_density_of_conduction_states_at_300_K_per_cm3": 3.2e+20, "conduction_bottom_at": "zone-boundary point k = (0.5, 0.5, 0)", "distance_to_the_next_conduction_band_eV": 0.0, "hole_mass_mₑ": 1.7, "hole_masses_by_direction_mₑ": {"along b": 0.76, "at 12° from [101]": 3.0, "at 6° from [10−1]": 7.8}, "hole_density_of_states_mass_mₑ": 3.4, "effective_density_of_valence_states_at_300_K_per_cm3": 1.5e+20, "valence_top_at": "zone-boundary point k = (0.5, 0, −0.5)", "distance_to_the_next_valence_band_eV": 0.01}, "structure": {"cell": {"a": 7.009, "b": 7.125, "c": 9.632, "beta": 90.25}, "sites": [["Cs", "2e", 0.1117, 0.25, 0.1669], ["Cs", "2e", 0.6964, 0.25, 0.5074], ["Na", "2e", 0.5971, 0.25, 0.9664], ["V", "2e", 0.2155, 0.25, 0.7428], ["S", "2e", 0.196, 0.25, 0.5222], ["S", "2e", 0.9325, 0.25, 0.8262], ["S", "4f", 0.3683, 0.0038, 0.811]], "relaxed_in": "r²SCAN+rVV10", "starting_structure": "a guess, made by putting other elements into another crystal's structure, and relaxing or resizing it with learned potentials"}, "ground_state": {"method": "r²SCAN+rVV10", "program": "dft", "energy_above_hull_meV_per_atom": 0, "magnetic_order": "none"}, "notes_on_the_results": {"notes": ["Two bands meet at the conduction bottom, to within 5 meV."], "on_the_method": {"known_error": "We have no test on bands as narrow as its electrons', whose masses depend strongly on the functional, and whose real carriers often hop as small polarons, while in our tests the holes' masses of nine semiconductors were 13% off HSE06's."}}, "run_times": {"this_property": ["r²SCAN+rVV10 single point with band energies, 5 runs (16 atoms, 24 k-points): from 10 s (bands at 39 k-points) to 40 s (bands at 320 k-points) on 16 vCPUs (Intel Xeon), summing to 1.9 min.", "r²SCAN+rVV10 single point with band energies (16 atoms, 24 k-points, bands at 1 k-point): 14 s on 4 vCPUs (Intel Xeon).", "BoltzTraP2, band interpolation and Boltzmann transport (16 atoms, 10 bands, 533 irreducible k-points): 5 s on 4 vCPUs (AMD EPYC).", "Together these used 32 vCPU-minutes."]}}